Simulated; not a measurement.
{"material": "P-3m1 SrMg₂Sb₂(0001) on I-42d ZnSiAs₂(110)", "family": "junctions of semiconductors and insulators", "design": {"substrate": "ZnSiAs2", "film": "SrMg2Sb2", "fit": 1}, "method": "One abrupt interface between two stoichiometric slabs in vacuum, at 0 K, with the film strained to the substrate. Indices are on the axes of each space group's standard setting. Each crystal was relaxed beforehand in r²SCAN+rVV10 in VASP. The learned potential PET-MAD ranked its faces and endings, and with D3 chose the arrangement, and but for magnetic metals and some other magnets set the film's thinning and inner displacements and each slab's far face, which DFT holds as they are. r²SCAN+rVV10 in our DFT code (PAW, 480 eV, dipole correction) relaxed up to 6 Å on each side of the interface, and the same atoms of each slab alone, for up to three pairs of endings. The values are those of the pair with the highest work of separation less the cost of its two cuts, which is the potential's less what the bare slabs gain in DFT. Band edges are those of the unstrained bulk crystals in HSE06, plus any spin–orbit shift from r²SCAN in VASP, lined up by the atoms' potentials in each slab's middle, and followed to the interface along any field there.", "check_against_measurements": {"summary": "The valence offsets were compared with published measurements on 103 pairs, whatever face was measured, and the conduction offsets on 40, many of them derived from measured gaps. They were 0.91 and 0.93 eV off (root mean square). Half of the valence offsets were within 0.38 eV, but 19 missed by over 1 eV, and the worst by 3.9 eV. Sorted afterwards, those with a face that is said to be made neutral by a partly filled plane, or with a warning of a field, did no better than predicting no change, and those with a gap of over 6 eV were about 1.2 eV off. The work and the dipole are unchecked. About a fifth of the library was added after this comparison: most of its magnets, ordered alloys and semimetals, every crystal of over 24 atoms, and those with Pr, Nd or a noble gas.", "properties": {"valence offset": {"bar": "missed, with a mean error in a change of 0.92 eV, against a bar of 0.35 and 1.76 for predicting no change", "least_change_taken_as_resolved": "0.95 eV"}, "conduction offset": {"bar": "missed, with a mean error in a change of 0.70 eV, against a bar of 0.35 and 1.42 for predicting no change", "least_change_taken_as_resolved": "0.95 eV"}}}, "known_limit": "Our DFT code often warns that a k-mesh, which is shifted off Γ, lacks the crystal's symmetry. For 107 bulk crystals with that warning, the HSE06 gaps were within 0.1 eV of VASP's. Its effect on the slabs is untested.", "warnings": ["Nothing tests how far the two crystals would react in time, or whether this interface could be grown. Other faces, endings or oxygen contents can give very different values."], "substrate": {"formula": "ZnSiAs2", "space_group": "I-42d", "lattice_lengths_A": [5.592, 5.592, 10.902], "face": "(110)", "cells_in_the_ending": 1, "outer_planes_before_relaxing": "ZnSiAs₂, ZnSiAs₂ at 2.0 Å", "on_the_relaxed_bare_face": "each element's outermost atom lies at a depth of 0.0 Å for As, 0.8 Å for Zn and 0.9 Å for Si", "hse06_gap_eV": 1.69, "r2scan_rvv10_gap_without_spin_orbit_coupling_eV": 1.37, "spin_orbit_coupling_included": true, "bare_ionisation_energy_eV": 5.37, "bare_electron_affinity_eV": 3.68}, "film": {"formula": "SrMg2Sb2", "space_group": "P-3m1", "lattice_lengths_A": [4.714, 4.714, 7.824], "face": "(0001)", "cells_in_the_ending": 1, "outer_planes_before_relaxing": "Mg, Sb at 0.9 Å, Sr at 2.9 Å", "on_the_relaxed_bare_face": "each element's outermost atom lies at a depth of 0.0 Å for Mg, 0.6 Å for Sb and 2.8 Å for Sr", "note": "The lattice lengths are the unstrained crystal's, and the bare levels the strained film's.", "hse06_gap_eV": 1.29, "r2scan_rvv10_gap_without_spin_orbit_coupling_eV": 1.3, "spin_orbit_coupling_included": true, "bare_ionisation_energy_eV": 3.81, "bare_electron_affinity_eV": 2.52}, "fit": "7 cells of SrMg₂Sb₂(0001) on 3 of ZnSiAs₂(110), with [1-100] along [1-10], in 129.3 Å² and 249 atoms; the film is strained by −0.9% and −3.1% in the plane and +1.3% along its normal", "values": {"valence_offset_eV": 0.3, "conduction_offset_eV": -0.1, "work_of_separation_J_per_m2": 0.69, "shortest_distance_across_A": 2.51, "interface_dipole_eV": -1.25, "alignment": "between types I and II, as the two conduction edges are nearly level"}, "standard_errors": {}, "definitions": {"valence_offset_eV": "The film's valence edge less the substrate's.", "conduction_offset_eV": "The film's conduction edge less the substrate's.", "work_of_separation_J_per_m2": "The energy to part the interface into two relaxed slabs, with the film still strained.", "shortest_distance_across_A": "The shortest distance between an atom of the substrate and one of the film.", "interface_dipole_eV": "How far joining raises the film's levels against the substrate's, from where a common vacuum level puts them."}, "search": ["the learned potential PET-MAD, with D3's dispersion, relaxed 32 placings, and has a work of separation of 0.82 J/m² for this one", "ZnSiAs₂ ends, before relaxing and in one cell of its face, in ZnSiAs₂, ZnSiAs₂ at 2.0 Å", "SrMg₂Sb₂ ends, before relaxing and in one cell of its face, in Mg, Sb at 0.9 Å, Sr at 2.9 Å"], "other_endings": [], "bonding": "shortest distance across 2.51 Å (Mg–As, the film's atom first); contacts within 1.17 times their covalent radii and 0.7 Å of both atoms' shortest: Mg–As 4.6 per nm² at 2.51–2.92 Å, Sb–Si 1.5 per nm² at 2.70–2.73 Å, Sb–Zn 0.8 per nm² at 2.88 Å", "structure": {"cell_A": [[4.643, 6.401, 0.0], [-15.559, 6.401, 0.0], [0.0, 0.0, 60.48]], "symbols": "As Zn Si As As Zn Si As As Zn Si As As Zn Si As As Zn Si As As Zn Si As As Zn Si As As Zn Si As As Zn Si As As Zn Si As As Zn Si As As Zn Si As As Zn Si As As Zn Si As As Zn Si As As Zn Si As As Zn Si As As Zn Si As As Zn Si As As Zn Si As As Zn Si As As Zn Si As As Zn Si As As Zn Si As As Zn Si As As Zn Si As As Zn Si As As Zn Si As As Zn Si As As Zn Si As As Zn Si As As Zn Si As As Zn Si As As Zn Si As As Zn Si As As Zn Si As Mg Sb Sr Sb Mg Mg Sb Sr Sb Mg Mg Sb Sr Sb Mg Mg Sb Sr Sb Mg Mg Sb Sr Sb Mg Mg Sb Sr Sb Mg Mg Sb Sr Sb Mg Mg Sb Sr Sb Mg Mg Sb Sr Sb Mg Mg Sb Sr Sb Mg Mg Sb Sr Sb Mg Mg Sb Sr Sb Mg Mg Sb Sr Sb Mg Mg Sb Sr Sb Mg Mg Sb Sr Sb Mg Mg Sb Sr Sb Mg Mg Sb Sr Sb Mg Mg Sb Sr Sb Mg Mg Sb Sr Sb Mg Mg Sb Sr Sb Mg Mg Sb Sr Sb Mg", "substrate_atoms": 144, "positions_from_the_learned_potential_A": [[-7.45, 10.34, 7.25], [-2.8, 9.41, 8.05], [-5.17, 6.02, 8.07], [-3.1, 7.0, 7.55], [-6.55, 7.2, 9.54], [-6.56, 9.67, 9.49], [-2.06, 6.39, 9.58], [-8.88, 4.02, 9.68], [-3.14, 7.22, 11.54], [-5.44, 6.41, 11.6], [-3.14, 9.58, 11.6], [-7.63, 10.36, 11.61], [-8.91, 3.96, 13.51], [-2.09, 6.4, 13.56], [-6.5, 9.6, 13.56], [-6.53, 7.24, 13.61], [-7.58, 10.44, 15.49], [-7.78, 3.2, 15.54], [-5.46, 6.4, 15.54], [-3.22, 7.16, 15.59], [-6.59, 7.16, 17.47], [-6.5, 9.6, 17.52], [-2.09, 6.4, 17.52], [-8.85, 4.04, 17.57], [-3.16, 7.24, 19.44], [-5.46, 6.4, 19.49], [-7.78, 3.2, 19.49], [-7.64, 10.36, 19.54], [-8.91, 3.96, 21.42], [-2.09, 6.4, 21.47], [-6.5, 9.6, 21.47], [-6.53, 7.24, 21.52], [-7.58, 10.44, 23.4], [-7.78, 3.2, 23.45], [-5.46, 6.4, 23.45], [-3.22, 7.16, 23.5], [-6.61, 7.17, 25.34], [-6.49, 9.6, 25.4], [-2.09, 6.4, 25.42], [-8.85, 4.04, 25.44], [-3.21, 7.27, 27.31], [-5.5, 6.42, 27.36], [-7.77, 3.24, 27.38], [-7.57, 10.37, 27.4], [-8.78, 3.79, 29.41], [-8.67, 6.3, 29.47], [-6.5, 9.63, 29.41], [-6.47, 7.31, 29.31], [1.37, 3.94, 7.25], [-9.53, 9.41, 8.05], [-11.9, 6.02, 8.07], [-9.83, 7.0, 7.55], [-13.29, 7.2, 9.54], [2.26, 3.27, 9.49], [-8.79, 6.39, 9.58], [-10.97, 10.42, 9.68], [-9.87, 7.22, 11.54], [-12.17, 6.41, 11.6], [-9.87, 9.58, 11.6], [1.19, 3.96, 11.61], [-11.0, 10.36, 13.51], [-8.82, 6.4, 13.56], [2.32, 3.2, 13.56], [-13.27, 7.24, 13.61], [1.25, 4.04, 15.49], [-9.87, 9.6, 15.54], [-12.19, 6.4, 15.54], [-9.96, 7.16, 15.59], [-13.32, 7.16, 17.47], [2.32, 3.2, 17.52], [-8.82, 6.4, 17.52], [-10.94, 10.44, 17.57], [-9.9, 7.24, 19.44], [-12.19, 6.4, 19.49], [-9.87, 9.6, 19.49], [1.19, 3.96, 19.54], [-11.0, 10.36, 21.42], [-8.82, 6.4, 21.47], [2.32, 3.2, 21.47], [-13.27, 7.24, 21.52], [1.25, 4.04, 23.4], [-9.87, 9.6, 23.45], [-12.19, 6.4, 23.45], [-9.96, 7.16, 23.5], [-13.34, 7.2, 25.36], [2.3, 3.25, 25.5], [-8.85, 6.4, 25.45], [-10.94, 10.41, 25.47], [-9.93, 7.17, 27.43], [-12.27, 6.38, 27.39], [-9.78, 9.54, 27.36], [1.22, 3.99, 27.61], [-10.88, 10.31, 29.28], [-15.18, 6.3, 28.9], [-13.09, 9.46, 29.48], [-13.05, 7.13, 29.6], [-5.36, 3.94, 7.25], [-0.71, 3.01, 8.05], [1.56, 6.02, 8.07], [-1.01, 0.6, 7.55], [0.18, 7.2, 9.54], [-4.47, 3.27, 9.49], [-15.52, 6.39, 9.58], [-2.14, 4.02, 9.68], [-1.05, 0.82, 11.54], [1.29, 6.41, 11.6], [-1.05, 3.18, 11.6], [-5.54, 3.96, 11.61], [-2.18, 3.96, 13.51], [-0.0, 0.0, 13.56], [-4.41, 3.2, 13.56], [0.2, 7.24, 13.61], [-5.49, 4.04, 15.49], [-1.05, 3.2, 15.54], [1.28, 6.4, 15.54], [-1.13, 0.76, 15.59], [0.14, 7.16, 17.47], [-4.41, 3.2, 17.52], [-0.0, 0.0, 17.52], [-2.12, 4.04, 17.57], [-1.07, 0.84, 19.44], [1.28, 6.4, 19.49], [-1.05, 3.2, 19.49], [-5.54, 3.96, 19.54], [-2.18, 3.96, 21.42], [-0.0, 0.0, 21.47], [-4.41, 3.2, 21.47], [0.2, 7.24, 21.52], [-5.49, 4.04, 23.4], [-1.05, 3.2, 23.45], [1.28, 6.4, 23.45], [-1.13, 0.76, 23.5], [0.14, 7.17, 25.35], [-4.4, 3.21, 25.45], [-10.9, 12.78, 25.39], [-2.09, 4.03, 25.47], [-1.11, 0.83, 27.29], [1.23, 6.43, 27.39], [-1.0, 3.19, 27.41], [-5.55, 4.0, 27.46], [-2.21, 3.96, 29.26], [-1.81, 6.34, 29.07], [-4.48, 3.22, 29.43], [0.33, 7.29, 29.42], [-1.75, 1.53, 53.23], [-14.65, 7.61, 52.61], [-11.56, 11.87, 50.48], [-1.77, 1.5, 48.45], [-14.67, 7.58, 47.53], [-1.76, 1.52, 45.54], [-14.66, 7.6, 44.62], [-11.57, 11.87, 42.57], [-1.77, 1.5, 40.52], [-14.67, 7.58, 39.6], [-1.76, 1.52, 37.61], [-14.66, 7.6, 36.69], [-11.6, 11.82, 34.68], [-1.63, 1.42, 32.83], [-14.6, 7.4, 31.81], [-5.53, 4.27, 53.23], [-2.88, 3.95, 52.61], [0.22, 8.22, 50.48], [-5.55, 4.25, 48.45], [-2.89, 3.93, 47.53], [-5.54, 4.26, 45.54], [-2.89, 3.94, 44.62], [0.21, 8.21, 42.57], [-5.55, 4.25, 40.52], [-2.89, 3.93, 39.6], [-5.54, 4.26, 37.61], [-2.89, 3.94, 36.69], [-4.41, 1.84, 34.58], [-5.34, 4.04, 31.85], [-2.44, 3.82, 31.83], [-1.32, 6.1, 53.23], [1.34, 5.78, 52.61], [-0.21, 3.64, 50.48], [-1.34, 6.08, 48.45], [1.32, 5.76, 47.53], [-1.33, 6.09, 45.54], [1.33, 5.77, 44.62], [-0.22, 3.64, 42.57], [-1.34, 6.08, 40.52], [1.32, 5.76, 39.6], [-1.33, 6.09, 37.61], [1.33, 5.77, 36.69], [-0.2, 3.73, 34.59], [-1.5, 6.27, 32.66], [1.13, 6.16, 31.64], [-9.31, 7.02, 53.23], [-6.66, 6.69, 52.61], [-8.2, 4.56, 50.48], [-9.33, 6.99, 48.45], [-6.68, 6.67, 47.53], [-9.32, 7.0, 45.54], [-6.67, 6.68, 44.62], [-8.21, 4.55, 42.57], [-9.33, 6.99, 40.52], [-6.68, 6.67, 39.6], [-9.32, 7.0, 37.61], [-6.67, 6.68, 36.69], [-8.27, 4.59, 34.63], [-9.34, 6.84, 32.31], [-6.47, 6.69, 31.75], [-5.1, 8.85, 53.23], [-2.45, 8.52, 52.61], [-3.99, 6.39, 50.48], [-5.12, 8.82, 48.45], [-2.46, 8.5, 47.53], [-5.11, 8.83, 45.54], [-2.46, 8.51, 44.62], [-4.0, 6.38, 42.57], [-5.12, 8.82, 40.52], [-2.46, 8.5, 39.6], [-5.11, 8.83, 37.61], [-2.46, 8.51, 36.69], [-3.99, 6.37, 34.66], [-5.19, 8.82, 32.99], [-2.9, 8.65, 31.47], [-13.1, 9.76, 53.23], [-10.44, 9.44, 52.61], [-11.99, 7.3, 50.48], [-13.11, 9.73, 48.45], [-10.46, 9.41, 47.53], [-13.1, 9.75, 45.54], [-10.45, 9.43, 44.62], [-12.0, 7.29, 42.57], [-13.11, 9.73, 40.52], [-10.46, 9.41, 39.6], [-13.1, 9.75, 37.61], [-10.45, 9.43, 36.69], [-11.93, 7.27, 34.58], [2.32, 3.52, 32.11], [-10.27, 9.43, 31.68], [-8.88, 11.59, 53.23], [-10.87, 4.86, 52.61], [-7.77, 9.13, 50.48], [-8.9, 11.56, 48.45], [-10.89, 4.84, 47.53], [-8.89, 11.58, 45.54], [-10.88, 4.86, 44.62], [-7.78, 9.12, 42.57], [-8.9, 11.56, 40.52], [-10.89, 4.84, 39.6], [-8.89, 11.58, 37.61], [-10.88, 4.86, 36.69], [-7.85, 9.02, 34.67], [-8.94, 11.49, 32.99], [-11.16, 4.66, 31.67]], "relaxed_positions_A": [[-7.45, 10.34, 7.25], [-2.8, 9.41, 8.05], [-5.17, 6.02, 8.07], [-3.1, 7.0, 7.55], [-6.55, 7.2, 9.54], [-6.56, 9.67, 9.49], [-2.06, 6.39, 9.58], [-8.88, 4.02, 9.68], [-3.14, 7.22, 11.54], [-5.44, 6.41, 11.6], [-3.14, 9.58, 11.6], [-7.63, 10.36, 11.61], [-8.91, 3.96, 13.51], [-2.09, 6.4, 13.56], [-6.5, 9.6, 13.56], [-6.53, 7.24, 13.61], [-7.58, 10.44, 15.49], [-7.78, 3.2, 15.54], [-5.46, 6.4, 15.54], [-3.22, 7.16, 15.59], [-6.59, 7.16, 17.47], [-6.5, 9.6, 17.52], [-2.09, 6.4, 17.52], [-8.85, 4.04, 17.57], [-3.16, 7.24, 19.44], [-5.46, 6.4, 19.49], [-7.78, 3.2, 19.49], [-7.64, 10.36, 19.54], [-8.91, 3.96, 21.42], [-2.09, 6.4, 21.47], [-6.5, 9.6, 21.47], [-6.53, 7.24, 21.52], [-7.58, 10.44, 23.4], [-7.78, 3.2, 23.45], [-5.46, 6.4, 23.45], [-3.22, 7.16, 23.5], [-6.63, 7.18, 25.34], [-6.48, 9.61, 25.4], [-2.09, 6.4, 25.42], [-8.85, 4.06, 25.44], [-3.23, 7.27, 27.31], [-5.5, 6.37, 27.3], [-7.78, 3.24, 27.36], [-7.55, 10.35, 27.48], [-8.73, 3.76, 29.45], [-8.76, 6.3, 29.53], [-6.32, 9.39, 29.25], [-6.46, 7.13, 29.36], [1.37, 3.94, 7.25], [-9.53, 9.41, 8.05], [-11.9, 6.02, 8.07], [-9.83, 7.0, 7.55], [-13.29, 7.2, 9.54], [2.26, 3.27, 9.49], [-8.79, 6.39, 9.58], [-10.97, 10.42, 9.68], [-9.87, 7.22, 11.54], [-12.17, 6.41, 11.6], [-9.87, 9.58, 11.6], [1.19, 3.96, 11.61], [-11.0, 10.36, 13.51], [-8.82, 6.4, 13.56], [2.32, 3.2, 13.56], [-13.27, 7.24, 13.61], [1.25, 4.04, 15.49], [-9.87, 9.6, 15.54], [-12.19, 6.4, 15.54], [-9.96, 7.16, 15.59], [-13.32, 7.16, 17.47], [2.32, 3.2, 17.52], [-8.82, 6.4, 17.52], [-10.94, 10.44, 17.57], [-9.9, 7.24, 19.44], [-12.19, 6.4, 19.49], [-9.87, 9.6, 19.49], [1.19, 3.96, 19.54], [-11.0, 10.36, 21.42], [-8.82, 6.4, 21.47], [2.32, 3.2, 21.47], [-13.27, 7.24, 21.52], [1.25, 4.04, 23.4], [-9.87, 9.6, 23.45], [-12.19, 6.4, 23.45], [-9.96, 7.16, 23.5], [-13.33, 7.18, 25.37], [2.31, 3.23, 25.5], [-8.86, 6.41, 25.45], [-10.92, 10.41, 25.48], [-9.92, 7.17, 27.45], [-12.26, 6.4, 27.4], [-9.78, 9.54, 27.39], [1.22, 3.99, 27.61], [-10.88, 10.33, 29.3], [-15.12, 6.32, 28.9], [-13.09, 9.47, 29.47], [-13.0, 7.15, 29.62], [-5.36, 3.94, 7.25], [-0.71, 3.01, 8.05], [1.56, 6.02, 8.07], [-1.01, 0.6, 7.55], [0.18, 7.2, 9.54], [-4.47, 3.27, 9.49], [-15.52, 6.39, 9.58], [-2.14, 4.02, 9.68], [-1.05, 0.82, 11.54], [1.29, 6.41, 11.6], [-1.05, 3.18, 11.6], [-5.54, 3.96, 11.61], [-2.18, 3.96, 13.51], [0.0, 0.0, 13.56], [-4.41, 3.2, 13.56], [0.2, 7.24, 13.61], [-5.49, 4.04, 15.49], [-1.05, 3.2, 15.54], [1.28, 6.4, 15.54], [-1.13, 0.76, 15.59], [0.14, 7.16, 17.47], [-4.41, 3.2, 17.52], [0.0, 0.0, 17.52], [-2.12, 4.04, 17.57], [-1.07, 0.84, 19.44], [1.28, 6.4, 19.49], [-1.05, 3.2, 19.49], [-5.54, 3.96, 19.54], [-2.18, 3.96, 21.42], [0.0, 0.0, 21.47], [-4.41, 3.2, 21.47], [0.2, 7.24, 21.52], [-5.49, 4.04, 23.4], [-1.05, 3.2, 23.45], [1.28, 6.4, 23.45], [-1.13, 0.76, 23.5], [0.14, 7.16, 25.37], [-4.38, 3.2, 25.44], [-10.91, 12.78, 25.41], [-2.08, 4.04, 25.48], [-1.1, 0.84, 27.32], [1.23, 6.44, 27.42], [-1.0, 3.2, 27.43], [-5.55, 3.96, 27.47], [-2.2, 3.98, 29.28], [-1.81, 6.36, 29.05], [-4.46, 3.22, 29.44], [0.32, 7.3, 29.47], [-1.74, 1.54, 53.25], [-14.64, 7.62, 52.63], [-11.54, 11.88, 50.5], [-1.75, 1.51, 48.47], [-14.66, 7.59, 47.55], [-1.74, 1.53, 45.56], [-14.65, 7.61, 44.64], [-11.55, 11.87, 42.59], [-1.75, 1.51, 40.54], [-14.66, 7.59, 39.62], [-1.74, 1.53, 37.63], [-14.65, 7.61, 36.71], [-11.57, 11.84, 34.7], [-1.61, 1.42, 32.82], [-14.6, 7.4, 31.8], [-5.52, 4.28, 53.25], [-2.86, 3.96, 52.63], [0.23, 8.23, 50.5], [-5.54, 4.26, 48.47], [-2.88, 3.93, 47.55], [-5.53, 4.27, 45.56], [-2.87, 3.95, 44.64], [0.22, 8.22, 42.59], [-5.54, 4.26, 40.54], [-2.88, 3.93, 39.62], [-5.53, 4.27, 37.63], [-2.87, 3.95, 36.71], [-4.38, 1.83, 34.62], [-5.32, 4.01, 31.9], [-2.42, 3.82, 31.85], [-1.31, 6.11, 53.25], [1.35, 5.79, 52.63], [-0.2, 3.65, 50.5], [-1.32, 6.08, 48.47], [1.33, 5.76, 47.55], [-1.31, 6.1, 45.56], [1.34, 5.78, 44.64], [-0.21, 3.64, 42.59], [-1.32, 6.08, 40.54], [1.33, 5.76, 39.62], [-1.31, 6.1, 37.63], [1.34, 5.78, 36.71], [-0.2, 3.7, 34.63], [-1.47, 6.24, 32.71], [1.16, 6.15, 31.66], [-9.3, 7.03, 53.25], [-6.65, 6.7, 52.63], [-8.19, 4.57, 50.5], [-9.32, 7.0, 48.47], [-6.66, 6.68, 47.55], [-9.31, 7.01, 45.56], [-6.65, 6.69, 44.64], [-8.2, 4.56, 42.59], [-9.32, 7.0, 40.54], [-6.66, 6.68, 39.62], [-9.31, 7.01, 37.63], [-6.65, 6.69, 36.71], [-8.26, 4.58, 34.68], [-9.32, 6.87, 32.3], [-6.45, 6.62, 31.81], [-5.09, 8.86, 53.25], [-2.43, 8.53, 52.63], [-3.98, 6.4, 50.5], [-5.11, 8.83, 48.47], [-2.45, 8.51, 47.55], [-5.1, 8.84, 45.56], [-2.44, 8.52, 44.64], [-3.99, 6.39, 42.59], [-5.11, 8.83, 40.54], [-2.45, 8.51, 39.62], [-5.1, 8.84, 37.63], [-2.44, 8.52, 36.71], [-3.97, 6.38, 34.69], [-5.19, 8.85, 32.86], [-2.78, 8.53, 31.49], [-13.08, 9.77, 53.25], [-10.43, 9.45, 52.63], [-11.97, 7.31, 50.5], [-13.1, 9.74, 48.47], [-10.44, 9.42, 47.55], [-13.09, 9.76, 45.56], [-10.44, 9.44, 44.64], [-11.98, 7.3, 42.59], [-13.1, 9.74, 40.54], [-10.44, 9.42, 39.62], [-13.09, 9.76, 37.63], [-10.44, 9.44, 36.71], [-11.96, 7.28, 34.64], [2.31, 3.52, 32.13], [-10.33, 9.45, 31.69], [-8.87, 11.6, 53.25], [-10.86, 4.87, 52.63], [-7.76, 9.14, 50.5], [-8.89, 11.57, 48.47], [-10.88, 4.85, 47.55], [-8.88, 11.59, 45.56], [-10.87, 4.86, 44.64], [-7.77, 9.13, 42.59], [-8.89, 11.57, 40.54], [-10.88, 4.85, 39.62], [-8.88, 11.59, 37.63], [-10.87, 4.86, 36.71], [-7.83, 9.04, 34.71], [-8.9, 11.48, 32.93], [-11.09, 4.74, 31.72]], "largest_force_eV_per_A": 0.063}, "run_times": ["structure search with the learned potential PET-MAD and D3 (249 atoms): 676 s on 16 vCPUs (AMD EPYC).", "r²SCAN+rVV10 potentials and edges of a bulk crystal in our DFT code, 2 runs (5 to 8 atoms): 6 to 8 s each on 16 vCPUs (AMD EPYC).", "HSE06 band edges of a bulk crystal in our DFT code, 2 runs (5 to 8 atoms): 12 to 18 s each on 16 vCPUs (AMD EPYC, Intel Xeon).", "r²SCAN+rVV10 relaxation of a slab in our DFT code, 3 runs (105 to 249 atoms): 112 to 3,034 s each on 16 vCPUs (Intel Xeon).", "r²SCAN+rVV10 single point of a slab in our DFT code (249 atoms): 443 s on 60 vCPUs (Intel Xeon).", "r²SCAN+rVV10 single point of a slab in our DFT code, 2 runs (105 to 144 atoms): 179 to 272 s each on 16 vCPUs (AMD EPYC, Intel Xeon)."]}